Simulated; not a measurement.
{"material": "I-43m Li₃NbO₄(110) on Pnma CaZrO₃(001)", "family": "junctions of semiconductors and insulators", "design": {"substrate": "CaZrO3", "film": "Li3NbO4", "fit": 1}, "method": "One abrupt interface between two stoichiometric slabs in vacuum, at 0 K, with the film strained to the substrate. Indices are on the axes of each space group's standard setting. Each crystal was relaxed beforehand in r²SCAN+rVV10 in VASP. The learned potential PET-MAD ranked its faces and endings, and with D3 chose the arrangement, and but for magnetic metals and some other magnets set the film's thinning and inner displacements and each slab's far face, which DFT holds as they are. r²SCAN+rVV10 in our DFT code (PAW, 480 eV, dipole correction) relaxed up to 6 Å on each side of the interface, and the same atoms of each slab alone, for up to three pairs of endings. The values are those of the pair with the highest work of separation less the cost of its two cuts, which is the potential's less what the bare slabs gain in DFT. Band edges are those of the unstrained bulk crystals in HSE06, plus any spin–orbit shift from r²SCAN in VASP, lined up by the atoms' potentials in each slab's middle, and followed to the interface along any field there.", "check_against_measurements": {"summary": "The valence offsets were compared with published measurements on 103 pairs, whatever face was measured, and the conduction offsets on 40, many of them derived from measured gaps. They were 0.91 and 0.93 eV off (root mean square). Half of the valence offsets were within 0.38 eV, but 19 missed by over 1 eV, and the worst by 3.9 eV. Sorted afterwards, those with a face that is said to be made neutral by a partly filled plane, or with a warning of a field, did no better than predicting no change, and those with a gap of over 6 eV were about 1.2 eV off. The work and the dipole are unchecked. About a fifth of the library was added after this comparison: most of its magnets, ordered alloys and semimetals, every crystal of over 24 atoms, and those with Pr, Nd or a noble gas.", "properties": {"valence offset": {"bar": "missed, with a mean error in a change of 0.92 eV, against a bar of 0.35 and 1.76 for predicting no change", "least_change_taken_as_resolved": "0.95 eV"}, "conduction offset": {"bar": "missed, with a mean error in a change of 0.70 eV, against a bar of 0.35 and 1.42 for predicting no change", "least_change_taken_as_resolved": "0.95 eV"}}}, "warnings": ["Only those faces of Li₃NbO₄ that have small cells were tried, so it may have one of lower energy.", "Nothing tests how far the two crystals would react in time, or whether this interface could be grown. Other faces, endings or oxygen contents can give very different values."], "caution": "Some of these results are doubtful; see the notes after them.", "substrate": {"formula": "CaZrO3", "space_group": "Pnma", "lattice_lengths_A": [5.766, 7.999, 5.572], "face": "(001)", "cells_in_the_ending": 1, "outer_planes_before_relaxing": "O₂, O at 0.5 Å, Ca₂Zr₂ at 1.1 Å, O at 1.7 Å", "on_the_relaxed_bare_face": "each element's outermost atom lies at a depth of 0.0 Å for O, 0.5 Å for Ca and 0.8 Å for Zr", "hse06_gap_eV": 5.63, "r2scan_rvv10_gap_without_spin_orbit_coupling_eV": 4.57, "spin_orbit_coupling_included": true, "bare_ionisation_energy_eV": 7.06, "bare_electron_affinity_eV": 1.43}, "film": {"formula": "Li3NbO4", "space_group": "I-43m", "lattice_lengths_A": [8.359, 8.359, 8.359], "face": "(110)", "cells_in_the_ending": 1, "outer_planes_before_relaxing": "Li₂O₂, Li₃NbO₃ at 1.4 Å, O at 1.5 Å, Li₂Nb₂O₄ at 2.9 Å (the cut goes through a plane of Li₄O₄, and leaves it partly filled, with Li₂O₂)", "on_the_relaxed_bare_face": "each element's outermost atom lies at a depth of 0.0 Å for O, 0.2 Å for Li and 1.0 Å for Nb", "note": "The lattice lengths are the unstrained crystal's, and the bare levels the strained film's.", "hse06_gap_eV": 5.48, "r2scan_rvv10_gap_without_spin_orbit_coupling_eV": 4.44, "spin_orbit_coupling_included": true, "bare_ionisation_energy_eV": 7.12, "bare_electron_affinity_eV": 1.64}, "fit": "2 cells of Li₃NbO₄(110) on 2 of CaZrO₃(001), with [001] along [010], in 92.2 Å² and 332 atoms; the film is strained by −2.5% and −4.3% in the plane and +2.5% along its normal", "values": {"valence_offset_eV": -0.8, "conduction_offset_eV": -0.95, "work_of_separation_J_per_m2": 0.99, "shortest_distance_across_A": 1.85, "interface_dipole_eV": -0.74, "alignment": "staggered (type II), with the lower conduction edge in Li₃NbO₄ and the higher valence edge in CaZrO₃"}, "standard_errors": {}, "definitions": {"valence_offset_eV": "The film's valence edge less the substrate's.", "conduction_offset_eV": "The film's conduction edge less the substrate's.", "work_of_separation_J_per_m2": "The energy to part the interface into two relaxed slabs, with the film still strained.", "shortest_distance_across_A": "The shortest distance between an atom of the substrate and one of the film.", "interface_dipole_eV": "How far joining raises the film's levels against the substrate's, from where a common vacuum level puts them."}, "search": ["the learned potential PET-MAD, with D3's dispersion, relaxed 30 placings of 2 pairs of endings, and has a work of separation of 1.21 J/m² for this one", "CaZrO₃ ends, before relaxing and in one cell of its face, in O₂, O at 0.5 Å, Ca₂Zr₂ at 1.1 Å, O at 1.7 Å", "Li₃NbO₄ ends, before relaxing and in one cell of its face, in Li₂O₂, Li₃NbO₃ at 1.4 Å, O at 1.5 Å, Li₂Nb₂O₄ at 2.9 Å (the cut goes through a plane of Li₄O₄, and leaves it partly filled, with Li₂O₂)"], "other_endings": ["in the same DFT with Li₃NbO₄ ending in Li₂O₂, Li₃NbO₃ at 1.5 Å, O at 1.7 Å (the cut goes through a plane of Li₄O₄, and leaves it partly filled, with Li₂O₂), which ranks 0.22 J/m² behind: valence offset −0.84 eV, conduction offset −0.99 eV, dipole −0.68 eV and work of separation 0.93 J/m², with a bare ionisation energy of 7.23 eV for Li₃NbO₄ and Li–O nearest across (its joined cell's furthest atom, of O, moved 1.20 Å; less sure, for a rearranged joined cell)"], "bonding": "shortest distance across 1.85 Å (Li–O, the film's atom first); contacts within 1.17 times their covalent radii and 0.7 Å of both atoms' shortest: Li–O 8.7 per nm² at 1.85–2.04 Å, O–Zr 4.3 per nm² at 2.27–2.42 Å, O–Ca 1.1 per nm² at 2.62 Å, Nb–Ca 1.1 per nm² at 3.59 Å", "structure": {"cell_A": [[0.0, 7.999, 0.0], [-11.531, 0.0, 0.0], [0.0, 0.0, 50.4]], "symbols": "O O O Ca Zr Zr Ca O O O O O O Ca Zr Zr Ca O O O O O O Ca Zr Zr Ca O O O O O O Ca Zr Zr Ca O O O O O O Ca Zr Zr Ca O O O O O O Ca Zr Zr Ca O O O O O O Ca Zr Zr Ca O O O O O O Ca Zr Zr Ca O O O O O O Ca Zr Zr Ca O O O O O O Ca Zr Zr Ca O O O O O O Ca Zr Zr Ca O O O O O O Ca Zr Zr Ca O O O O O O Ca Zr Zr Ca O O O O O O Ca Zr Zr Ca O O O O O Li Li Nb Li Li O Li O O O Li Li Nb Nb O O O O O O O Li O Li Li Nb Li Li O O O O Li Li Nb Li Li O Li O O O Li Li Nb Nb O O O O O O O Li O Li Li Nb Li Li O O O O Li Li Nb Li Li O Li O O O Li Li Nb Nb O O O O O O O Li O Li Li Nb Li Li O O O O Li Li Nb Li Li O Li O O O Li Li Nb Nb O O O O O O O Li O Li Li Nb Li Li O O O O Li Li Nb Li Li O Li O O O Li Li Nb Nb O O O O O O O Li O Li Li Nb Li Li O O O O Li Li Nb Li Li O Li O O O Li Li Nb Nb O O O O O O O Li O Li Li Nb Li Li O O", "substrate_atoms": 140, "positions_from_the_learned_potential_A": [[-3.74, 3.94, 6.56], [-3.74, 0.07, 6.56], [-5.99, 6.0, 6.75], [-2.65, 2.0, 7.28], [-5.49, 7.93, 7.39], [-5.49, 4.07, 7.39], [-2.59, 6.0, 7.07], [-0.27, 2.0, 7.35], [-1.67, 4.37, 8.49], [-1.67, 7.63, 8.49], [-4.74, 4.34, 9.19], [-4.74, 7.65, 9.19], [-3.17, 2.0, 9.51], [-0.32, 6.0, 10.1], [-2.84, 0.0, 10.12], [-2.84, 4.0, 10.12], [-5.44, 2.0, 10.28], [-2.64, 6.0, 10.73], [-1.18, 3.51, 11.28], [-1.18, 0.49, 11.28], [-4.03, 3.55, 11.84], [-4.03, 0.45, 11.84], [-5.53, 6.0, 12.34], [-2.58, 2.0, 12.86], [-5.77, 0.0, 12.94], [-5.77, 4.0, 12.94], [-3.18, 6.0, 13.01], [-0.24, 2.0, 13.53], [-1.73, 4.45, 14.03], [-1.73, 7.54, 14.03], [-4.61, 4.45, 14.63], [-4.61, 7.54, 14.63], [-3.12, 2.0, 15.12], [-0.3, 6.0, 15.65], [-2.88, 0.0, 15.72], [-2.88, 4.0, 15.72], [-5.46, 2.0, 15.8], [-2.64, 6.0, 16.32], [-1.15, 3.55, 16.82], [-1.15, 0.45, 16.82], [-4.03, 3.55, 17.41], [-4.03, 0.45, 17.41], [-5.53, 6.0, 17.91], [-2.58, 2.0, 18.43], [-5.77, 0.0, 18.51], [-5.77, 4.0, 18.51], [-3.18, 6.0, 18.58], [-0.24, 2.0, 19.11], [-1.73, 4.45, 19.6], [-1.73, 7.54, 19.6], [-4.5, 4.39, 20.08], [-4.47, 7.4, 20.07], [-3.22, 1.99, 21.04], [-0.11, 6.05, 21.15], [-2.95, 7.9, 21.33], [-2.76, 4.03, 21.43], [-5.54, 2.34, 21.29], [-2.36, 6.01, 21.96], [-0.64, 3.75, 21.85], [-1.42, 0.62, 22.61], [-4.67, 4.38, 22.64], [-4.13, 7.8, 23.1], [-6.16, 6.1, 24.18], [-3.07, 1.6, 24.0], [-6.21, 0.13, 23.82], [-6.05, 3.97, 24.13], [-3.44, 5.8, 24.05], [-11.31, 2.11, 24.44], [-2.4, 3.71, 23.56], [-1.76, 0.27, 25.44], [-9.5, 3.94, 6.56], [-9.5, 0.07, 6.56], [-0.22, 6.0, 6.75], [-8.42, 2.0, 7.28], [-11.25, 7.93, 7.39], [-11.25, 4.07, 7.39], [-8.36, 6.0, 7.07], [-6.04, 2.0, 7.35], [-7.44, 4.37, 8.49], [-7.44, 7.63, 8.49], [-10.5, 4.34, 9.19], [-10.5, 7.65, 9.19], [-8.93, 2.0, 9.51], [-6.08, 6.0, 10.1], [-8.61, 0.0, 10.12], [-8.61, 4.0, 10.12], [-11.21, 2.0, 10.28], [-8.41, 6.0, 10.73], [-6.94, 3.51, 11.28], [-6.94, 0.49, 11.28], [-9.8, 3.55, 11.84], [-9.8, 0.45, 11.84], [-11.29, 6.0, 12.34], [-8.35, 2.0, 12.86], [0.0, 0.0, 12.94], [0.0, 4.0, 12.94], [-8.95, 6.0, 13.01], [-6.0, 2.0, 13.53], [-7.5, 4.45, 14.03], [-7.5, 7.54, 14.03], [-10.38, 4.45, 14.63], [-10.38, 7.54, 14.63], [-8.89, 2.0, 15.12], [-6.07, 6.0, 15.65], [-8.65, 0.0, 15.72], [-8.65, 4.0, 15.72], [-11.23, 2.0, 15.8], [-8.41, 6.0, 16.32], [-6.92, 3.55, 16.82], [-6.92, 0.45, 16.82], [-9.8, 3.55, 17.41], [-9.8, 0.45, 17.41], [-11.29, 6.0, 17.91], [-8.35, 2.0, 18.43], [0.0, 0.0, 18.51], [0.0, 4.0, 18.51], [-8.95, 6.0, 18.58], [-6.0, 2.0, 19.11], [-7.5, 4.45, 19.6], [-7.5, 7.54, 19.6], [-10.24, 4.58, 20.07], [-10.26, 7.6, 20.05], [-8.98, 2.0, 20.83], [-5.91, 5.98, 21.22], [-8.53, 0.03, 21.39], [-8.72, 4.03, 21.33], [-11.3, 1.7, 21.3], [-8.2, 5.99, 21.85], [-7.21, 3.3, 22.63], [-6.43, 0.3, 21.84], [-9.83, 4.06, 23.13], [-10.41, 7.69, 22.58], [-11.48, 5.92, 24.38], [-8.93, 2.37, 24.47], [-0.2, 0.04, 24.15], [-0.39, 3.96, 23.83], [-9.06, 6.15, 23.88], [-5.38, 1.94, 24.41], [-7.61, 4.08, 25.45], [-8.2, 0.42, 23.54], [-1.54, 4.0, 43.84], [-4.55, 3.99, 43.84], [-4.73, 2.16, 43.65], [-1.35, 2.16, 43.65], [-3.04, 4.04, 42.82], [-6.05, 0.04, 42.33], [-0.04, 0.04, 42.33], [-3.04, 2.04, 42.62], [-3.04, 0.17, 42.14], [-5.92, 2.01, 42.28], [-0.16, 2.01, 42.28], [-3.04, 6.03, 42.24], [-1.7, 1.96, 40.93], [-4.38, 1.96, 40.93], [-4.7, 6.14, 40.89], [-1.38, 6.14, 40.89], [-7.49, 0.08, 40.94], [-10.12, 0.08, 40.94], [-1.6, 0.0, 40.92], [-4.48, 0.0, 40.92], [-3.04, 5.98, 39.52], [-0.1, 2.03, 39.42], [-5.98, 2.03, 39.42], [-3.04, 0.13, 39.41], [-3.04, 2.06, 39.44], [-0.27, 0.06, 39.21], [-5.81, 0.07, 39.21], [-3.04, 3.91, 39.22], [-1.45, 2.0, 37.98], [-4.63, 2.0, 37.98], [-4.45, 4.03, 37.98], [-1.63, 4.03, 37.98], [-1.63, 0.03, 37.8], [-4.45, 0.03, 37.8], [-10.39, 2.0, 37.81], [-7.22, 2.0, 37.8], [-3.04, 7.91, 36.57], [-0.05, 0.06, 36.54], [-6.02, 0.05, 36.54], [-3.04, 6.06, 36.37], [-3.04, 4.13, 36.34], [-0.21, 2.02, 36.32], [-5.87, 2.02, 36.32], [-3.04, 1.98, 36.23], [-7.46, 1.91, 34.86], [-10.16, 1.9, 34.86], [-4.71, 2.15, 34.86], [-1.37, 2.15, 34.86], [-1.73, 0.08, 34.86], [-4.36, 0.07, 34.86], [-1.61, 3.99, 34.86], [-4.46, 3.98, 34.86], [-3.04, 1.98, 33.5], [-5.87, 2.02, 33.4], [-0.21, 2.02, 33.4], [-3.03, 4.13, 33.38], [-3.04, 6.06, 33.36], [-6.02, 0.05, 33.19], [-0.05, 0.06, 33.18], [-3.04, 7.91, 33.15], [-7.21, 2.0, 31.92], [-10.39, 2.0, 31.92], [-4.45, 0.03, 31.92], [-1.63, 0.03, 31.92], [-1.63, 4.03, 31.74], [-4.45, 4.03, 31.74], [-4.63, 2.0, 31.74], [-1.45, 2.0, 31.74], [-3.05, 3.91, 30.52], [-5.8, 0.06, 30.53], [-0.27, 0.08, 30.54], [-3.04, 2.07, 30.28], [-3.06, 0.15, 30.29], [-5.98, 2.03, 30.3], [-0.08, 2.03, 30.3], [-3.04, 5.98, 30.19], [-1.66, 1.94, 28.84], [-4.37, 1.94, 28.77], [-10.44, 2.15, 28.84], [-1.38, 6.19, 28.88], [-7.48, 0.07, 28.77], [-10.09, 0.07, 28.76], [-1.61, 0.03, 28.8], [-4.46, 0.01, 28.78], [-3.02, 6.02, 27.46], [-0.15, 2.01, 27.49], [-5.92, 2.03, 27.48], [-2.79, 0.12, 27.15], [-3.12, 2.13, 27.12], [-0.2, 0.08, 27.27], [-5.98, 0.06, 27.44], [-2.96, 4.01, 27.01], [-1.12, 2.04, 26.0], [-4.8, 2.24, 26.13], [-4.43, 4.17, 25.78], [-1.43, 4.0, 25.96], [-7.3, 7.99, 43.84], [-10.31, 7.99, 43.84], [-10.49, 6.15, 43.65], [-7.12, 6.16, 43.65], [-8.81, 0.04, 42.82], [-0.28, 4.04, 42.33], [-5.8, 4.04, 42.33], [-8.81, 6.04, 42.62], [-8.8, 4.17, 42.14], [-0.15, 6.0, 42.28], [-5.93, 6.01, 42.28], [-8.81, 2.03, 42.24], [-7.47, 5.96, 40.93], [-10.14, 5.96, 40.93], [-10.47, 2.14, 40.89], [-7.14, 2.14, 40.89], [-1.73, 4.08, 40.94], [-4.36, 4.08, 40.94], [-7.36, 4.0, 40.92], [-10.24, 4.0, 40.92], [-8.8, 1.98, 39.52], [-5.86, 6.03, 39.42], [-0.22, 6.03, 39.42], [-8.8, 4.13, 39.41], [-8.81, 6.06, 39.44], [-6.03, 4.06, 39.21], [-0.05, 4.06, 39.21], [-8.8, 7.91, 39.22], [-7.21, 6.0, 37.98], [-10.39, 6.0, 37.98], [-10.21, 0.03, 37.98], [-7.4, 0.03, 37.98], [-7.4, 4.03, 37.8], [-10.21, 4.03, 37.8], [-4.63, 6.0, 37.81], [-1.45, 6.0, 37.8], [-8.81, 3.91, 36.57], [-5.82, 4.06, 36.54], [-0.26, 4.05, 36.54], [-8.81, 2.06, 36.37], [-8.8, 0.13, 36.34], [-5.97, 6.02, 36.32], [-0.1, 6.02, 36.32], [-8.8, 5.98, 36.23], [-1.69, 5.91, 34.86], [-4.39, 5.9, 34.86], [-10.47, 6.15, 34.86], [-7.14, 6.15, 34.86], [-7.5, 4.07, 34.86], [-10.12, 4.07, 34.86], [-7.38, 7.99, 34.86], [-10.23, 7.98, 34.86], [-8.8, 5.98, 33.5], [-0.11, 6.02, 33.4], [-5.97, 6.02, 33.4], [-8.8, 0.13, 33.38], [-8.81, 2.06, 33.36], [-0.26, 4.05, 33.19], [-5.82, 4.06, 33.18], [-8.8, 3.91, 33.15], [-1.45, 6.0, 31.92], [-4.63, 6.0, 31.92], [-10.21, 4.03, 31.92], [-7.4, 4.03, 31.92], [-7.4, 0.03, 31.74], [-10.21, 0.03, 31.74], [-10.39, 6.0, 31.74], [-7.22, 6.0, 31.74], [-8.81, 7.9, 30.52], [-0.04, 4.06, 30.54], [-6.04, 4.08, 30.53], [-8.8, 6.06, 30.29], [-8.81, 4.14, 30.29], [-0.22, 6.04, 30.32], [-5.85, 6.04, 30.28], [-8.79, 1.97, 30.18], [-7.43, 5.93, 28.83], [-10.14, 5.92, 28.79], [-4.68, 6.17, 28.81], [-7.14, 2.16, 28.85], [-1.72, 4.08, 28.77], [-4.33, 4.09, 28.75], [-7.37, 4.01, 28.79], [-10.21, 3.99, 28.79], [-8.81, 1.98, 27.41], [-5.91, 6.04, 27.44], [-0.15, 6.03, 27.52], [-8.56, 4.1, 27.21], [-8.84, 6.06, 27.17], [-5.92, 4.09, 27.33], [-0.21, 4.06, 27.5], [-8.76, 7.94, 27.04], [-7.01, 5.95, 25.97], [-10.67, 6.1, 26.1], [-10.19, 7.95, 25.77], [-7.25, 0.01, 25.94]], "relaxed_positions_A": [[-3.74, 3.94, 6.56], [-3.74, 0.07, 6.56], [-5.99, 6.0, 6.75], [-2.65, 2.0, 7.28], [-5.49, 7.93, 7.39], [-5.49, 4.07, 7.39], [-2.59, 6.0, 7.07], [-0.27, 2.0, 7.35], [-1.67, 4.37, 8.49], [-1.67, 7.63, 8.49], [-4.74, 4.34, 9.19], [-4.74, 7.65, 9.19], [-3.17, 2.0, 9.51], [-0.32, 6.0, 10.1], [-2.84, 0.0, 10.12], [-2.84, 4.0, 10.12], [-5.44, 2.0, 10.28], [-2.64, 6.0, 10.73], [-1.18, 3.51, 11.28], [-1.18, 0.49, 11.28], [-4.03, 3.55, 11.84], [-4.03, 0.45, 11.84], [-5.53, 6.0, 12.34], [-2.58, 2.0, 12.86], [-5.77, 0.0, 12.94], [-5.77, 4.0, 12.94], [-3.18, 6.0, 13.01], [-0.24, 2.0, 13.53], [-1.73, 4.45, 14.03], [-1.73, 7.54, 14.03], [-4.61, 4.45, 14.63], [-4.61, 7.54, 14.63], [-3.12, 2.0, 15.12], [-0.3, 6.0, 15.65], [-2.88, 0.0, 15.72], [-2.88, 4.0, 15.72], [-5.46, 2.0, 15.8], [-2.64, 6.0, 16.32], [-1.15, 3.55, 16.82], [-1.15, 0.45, 16.82], [-4.03, 3.55, 17.41], [-4.03, 0.45, 17.41], [-5.53, 6.0, 17.91], [-2.58, 2.0, 18.43], [-5.77, 0.0, 18.51], [-5.77, 4.0, 18.51], [-3.18, 6.0, 18.58], [-0.24, 2.0, 19.11], [-1.73, 4.45, 19.6], [-1.73, 7.54, 19.6], [-4.5, 4.38, 20.1], [-4.47, 7.39, 20.08], [-3.23, 1.99, 21.12], [-0.12, 6.05, 21.14], [-2.95, 7.89, 21.32], [-2.76, 4.03, 21.43], [-5.55, 2.35, 21.29], [-2.35, 6.02, 21.97], [-0.64, 3.74, 21.86], [-1.41, 0.6, 22.62], [-4.65, 4.39, 22.66], [-4.13, 7.79, 23.12], [-6.15, 6.1, 24.21], [-3.06, 1.62, 23.96], [-6.19, 0.12, 23.82], [-6.03, 3.97, 24.14], [-3.41, 5.81, 24.05], [-11.29, 2.12, 24.45], [-2.38, 3.72, 23.58], [-1.75, 0.29, 25.46], [-9.5, 3.94, 6.56], [-9.5, 0.07, 6.56], [-0.22, 6.0, 6.75], [-8.42, 2.0, 7.28], [-11.25, 7.93, 7.39], [-11.25, 4.07, 7.39], [-8.36, 6.0, 7.07], [-6.04, 2.0, 7.35], [-7.44, 4.37, 8.49], [-7.44, 7.63, 8.49], [-10.5, 4.34, 9.19], [-10.5, 7.65, 9.19], [-8.93, 2.0, 9.51], [-6.08, 6.0, 10.1], [-8.61, 0.0, 10.12], [-8.61, 4.0, 10.12], [-11.21, 2.0, 10.28], [-8.41, 6.0, 10.73], [-6.94, 3.51, 11.28], [-6.94, 0.49, 11.28], [-9.8, 3.55, 11.84], [-9.8, 0.45, 11.84], [-11.29, 6.0, 12.34], [-8.35, 2.0, 12.86], [0.0, 0.0, 12.94], [0.0, 4.0, 12.94], [-8.95, 6.0, 13.01], [-6.0, 2.0, 13.53], [-7.5, 4.45, 14.03], [-7.5, 7.54, 14.03], [-10.38, 4.45, 14.63], [-10.38, 7.54, 14.63], [-8.89, 2.0, 15.12], [-6.07, 6.0, 15.65], [-8.65, 0.0, 15.72], [-8.65, 4.0, 15.72], [-11.23, 2.0, 15.8], [-8.41, 6.0, 16.32], [-6.92, 3.55, 16.82], [-6.92, 0.45, 16.82], [-9.8, 3.55, 17.41], [-9.8, 0.45, 17.41], [-11.29, 6.0, 17.91], [-8.35, 2.0, 18.43], [0.0, 0.0, 18.51], [0.0, 4.0, 18.51], [-8.95, 6.0, 18.58], [-6.0, 2.0, 19.11], [-7.5, 4.45, 19.6], [-7.5, 7.54, 19.6], [-10.24, 4.59, 20.09], [-10.27, 7.6, 20.07], [-8.97, 2.01, 20.86], [-5.91, 5.98, 21.21], [-8.53, 0.03, 21.39], [-8.72, 4.04, 21.32], [-11.3, 1.69, 21.3], [-8.19, 5.99, 21.85], [-7.21, 3.32, 22.66], [-6.42, 0.31, 21.84], [-9.83, 4.09, 23.13], [-10.39, 7.71, 22.61], [-11.49, 5.93, 24.39], [-8.9, 2.38, 24.42], [-0.2, 0.04, 24.14], [-0.37, 3.97, 23.82], [-9.05, 6.17, 23.88], [-5.36, 1.93, 24.42], [-7.56, 4.07, 25.5], [-8.18, 0.41, 23.55], [-1.53, 4.0, 43.89], [-4.55, 3.99, 43.88], [-4.73, 2.16, 43.69], [-1.35, 2.16, 43.7], [-3.04, 4.04, 42.86], [-6.04, 0.04, 42.38], [-0.03, 0.04, 42.37], [-3.04, 2.05, 42.67], [-3.04, 0.17, 42.18], [-5.92, 2.01, 42.32], [-0.16, 2.01, 42.32], [-3.04, 6.03, 42.29], [-1.7, 1.96, 40.97], [-4.38, 1.96, 40.97], [-4.7, 6.14, 40.93], [-1.37, 6.14, 40.93], [-7.49, 0.08, 40.98], [-10.12, 0.09, 40.98], [-1.6, 0.0, 40.96], [-4.48, 0.01, 40.96], [-3.04, 5.98, 39.57], [-0.09, 2.03, 39.47], [-5.98, 2.03, 39.47], [-3.04, 0.13, 39.46], [-3.04, 2.06, 39.48], [-0.27, 0.07, 39.26], [-5.81, 0.07, 39.26], [-3.04, 3.91, 39.26], [-1.45, 2.0, 38.02], [-4.62, 2.0, 38.02], [-4.45, 4.04, 38.03], [-1.63, 4.03, 38.03], [-1.63, 0.03, 37.84], [-4.45, 0.04, 37.85], [-10.39, 2.0, 37.85], [-7.21, 2.0, 37.85], [-3.04, 7.91, 36.62], [-0.05, 0.06, 36.58], [-6.02, 0.06, 36.58], [-3.04, 6.06, 36.41], [-3.03, 4.13, 36.38], [-0.21, 2.02, 36.36], [-5.87, 2.02, 36.37], [-3.04, 1.98, 36.27], [-7.45, 1.91, 34.91], [-10.16, 1.91, 34.91], [-4.71, 2.15, 34.9], [-1.37, 2.15, 34.91], [-1.73, 0.08, 34.9], [-4.36, 0.07, 34.91], [-1.61, 3.99, 34.91], [-4.46, 3.99, 34.91], [-3.04, 1.98, 33.54], [-5.87, 2.03, 33.45], [-0.21, 2.02, 33.45], [-3.03, 4.13, 33.43], [-3.04, 6.06, 33.4], [-6.02, 0.06, 33.23], [-0.05, 0.06, 33.23], [-3.04, 7.91, 33.19], [-7.21, 2.0, 31.96], [-10.39, 2.0, 31.96], [-4.45, 0.04, 31.97], [-1.63, 0.03, 31.97], [-1.63, 4.03, 31.78], [-4.45, 4.04, 31.78], [-4.62, 2.0, 31.79], [-1.45, 2.0, 31.79], [-3.04, 3.91, 30.55], [-5.8, 0.05, 30.54], [-0.26, 0.08, 30.56], [-3.03, 2.07, 30.33], [-3.06, 0.15, 30.31], [-5.99, 2.04, 30.34], [-0.07, 2.03, 30.34], [-3.03, 5.99, 30.24], [-1.68, 1.94, 28.86], [-4.37, 1.93, 28.81], [-10.44, 2.14, 28.87], [-1.39, 6.19, 28.91], [-7.48, 0.07, 28.82], [-10.09, 0.07, 28.82], [-1.61, 0.03, 28.83], [-4.47, 0.0, 28.83], [-3.02, 6.01, 27.51], [-0.15, 2.01, 27.52], [-5.92, 2.03, 27.51], [-2.79, 0.13, 27.16], [-3.12, 2.13, 27.2], [-0.23, 0.07, 27.26], [-5.98, 0.05, 27.47], [-2.97, 4.0, 27.04], [-1.08, 2.05, 25.99], [-4.79, 2.21, 26.15], [-4.42, 4.15, 25.81], [-1.43, 4.0, 26.0], [-7.3, 8.0, 43.89], [-10.31, 7.99, 43.88], [-10.49, 6.16, 43.69], [-7.11, 6.16, 43.7], [-8.8, 0.04, 42.86], [-0.28, 4.04, 42.38], [-5.8, 4.04, 42.37], [-8.8, 6.05, 42.67], [-8.8, 4.17, 42.18], [-0.15, 6.01, 42.32], [-5.92, 6.01, 42.32], [-8.8, 2.03, 42.29], [-7.47, 5.96, 40.97], [-10.14, 5.96, 40.97], [-10.47, 2.14, 40.93], [-7.14, 2.14, 40.93], [-1.72, 4.08, 40.98], [-4.35, 4.08, 40.98], [-7.36, 4.0, 40.96], [-10.24, 4.0, 40.96], [-8.8, 1.98, 39.57], [-5.86, 6.03, 39.47], [-0.22, 6.03, 39.47], [-8.8, 4.13, 39.46], [-8.8, 6.06, 39.48], [-6.03, 4.07, 39.26], [-0.04, 4.07, 39.26], [-8.8, 7.91, 39.26], [-7.21, 6.0, 38.02], [-10.39, 6.0, 38.02], [-10.21, 0.04, 38.03], [-7.4, 0.03, 38.03], [-7.4, 4.03, 37.84], [-10.21, 4.04, 37.85], [-4.62, 6.0, 37.85], [-1.45, 6.0, 37.85], [-8.8, 3.91, 36.62], [-5.81, 4.06, 36.58], [-0.26, 4.06, 36.58], [-8.8, 2.06, 36.41], [-8.8, 0.13, 36.38], [-5.97, 6.02, 36.36], [-0.1, 6.02, 36.37], [-8.8, 5.98, 36.27], [-1.69, 5.91, 34.91], [-4.39, 5.91, 34.91], [-10.47, 6.15, 34.9], [-7.14, 6.15, 34.91], [-7.49, 4.08, 34.9], [-10.12, 4.07, 34.91], [-7.38, 7.99, 34.91], [-10.23, 7.99, 34.91], [-8.8, 5.98, 33.54], [-0.1, 6.02, 33.45], [-5.97, 6.02, 33.45], [-8.8, 0.13, 33.43], [-8.8, 2.06, 33.4], [-0.26, 4.06, 33.23], [-5.81, 4.06, 33.23], [-8.8, 3.91, 33.19], [-1.45, 6.0, 31.96], [-4.62, 6.0, 31.96], [-10.21, 4.04, 31.97], [-7.4, 4.03, 31.97], [-7.4, 0.03, 31.78], [-10.21, 0.04, 31.78], [-10.39, 6.0, 31.79], [-7.21, 6.0, 31.79], [-8.81, 7.9, 30.56], [-0.04, 4.06, 30.55], [-6.03, 4.08, 30.54], [-8.8, 6.06, 30.34], [-8.81, 4.13, 30.32], [-0.22, 6.04, 30.37], [-5.84, 6.03, 30.33], [-8.79, 1.97, 30.23], [-7.44, 5.92, 28.85], [-10.14, 5.92, 28.82], [-4.68, 6.15, 28.85], [-7.14, 2.16, 28.88], [-1.71, 4.08, 28.82], [-4.33, 4.09, 28.81], [-7.37, 4.0, 28.83], [-10.22, 3.99, 28.84], [-8.81, 1.98, 27.47], [-5.92, 6.02, 27.48], [-0.16, 6.02, 27.55], [-8.57, 4.11, 27.23], [-8.85, 6.06, 27.22], [-5.98, 4.08, 27.29], [-0.21, 4.06, 27.53], [-8.76, 7.94, 27.06], [-7.0, 5.96, 25.98], [-10.69, 6.1, 26.12], [-10.19, 7.95, 25.81], [-7.25, 0.0, 25.98]], "largest_force_eV_per_A": 0.04}, "notes_on_the_results": {"warnings": ["Li₃NbO₄'s bare levels, and so the dipole, are those of its partly filled plane, and may be far from a real surface's. So may the line-up, where the crystals hardly bond.", "The joined cell has rearranged, moving an atom of O in CaZrO₃ by 2.0 Å, and another search could end elsewhere."]}, "run_times": ["structure search with the learned potential PET-MAD and D3 (332 atoms): 1,510 s on 16 vCPUs (AMD EPYC).", "r²SCAN+rVV10 potentials and edges of a bulk crystal in our DFT code, 2 runs (20 to 32 atoms): 6 to 9 s each on 16 vCPUs (AMD EPYC).", "HSE06 band edges of a bulk crystal in our DFT code, 2 runs (20 to 32 atoms): 17 to 22 s each on 60 vCPUs (AMD EPYC).", "r²SCAN+rVV10 relaxation of a slab in our DFT code, 5 runs (140 to 332 atoms): 143 to 1,223 s each on 16 vCPUs (AMD EPYC, Intel Xeon).", "r²SCAN+rVV10 single point of a slab in our DFT code, 5 runs (140 to 332 atoms): 81 to 644 s each on 16 vCPUs (AMD EPYC, Intel Xeon)."]}